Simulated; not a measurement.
{"material": "I-42d CdSnP₂(100) on Fm-3m Ba₂MgWO₆(100)", "family": "junctions of semiconductors and insulators", "design": {"substrate": "Ba2MgWO6", "film": "CdSnP2", "fit": 1}, "method": "One abrupt interface between two stoichiometric slabs in vacuum, at 0 K, with the film strained to the substrate. Indices are on the axes of each space group's standard setting. Each crystal was relaxed beforehand in r²SCAN+rVV10 in VASP. The learned potential PET-MAD ranked its faces and endings, and with D3 chose the arrangement, and but for magnetic metals and some other magnets set the film's thinning and inner displacements and each slab's far face, which DFT holds as they are. r²SCAN+rVV10 in our DFT code (PAW, 480 eV, dipole correction) relaxed up to 6 Å on each side of the interface, and the same atoms of each slab alone, for up to three pairs of endings. The values are those of the pair with the highest work of separation less the cost of its two cuts, which is the potential's less what the bare slabs gain in DFT. Band edges are those of the unstrained bulk crystals in HSE06, plus any spin–orbit shift from r²SCAN in VASP, lined up by the atoms' potentials in each slab's middle, and followed to the interface along any field there.", "check_against_measurements": {"summary": "The valence offsets were compared with published measurements on 103 pairs, whatever face was measured, and the conduction offsets on 40, many of them derived from measured gaps. They were 0.91 and 0.93 eV off (root mean square). Half of the valence offsets were within 0.38 eV, but 19 missed by over 1 eV, and the worst by 3.9 eV. Sorted afterwards, those with a face that is said to be made neutral by a partly filled plane, or with a warning of a field, did no better than predicting no change, and those with a gap of over 6 eV were about 1.2 eV off. The work and the dipole are unchecked. About a fifth of the library was added after this comparison: most of its magnets, ordered alloys and semimetals, every crystal of over 24 atoms, and those with Pr, Nd or a noble gas.", "properties": {"valence offset": {"bar": "missed, with a mean error in a change of 0.92 eV, against a bar of 0.35 and 1.76 for predicting no change", "least_change_taken_as_resolved": "0.95 eV"}, "conduction offset": {"bar": "missed, with a mean error in a change of 0.70 eV, against a bar of 0.35 and 1.42 for predicting no change", "least_change_taken_as_resolved": "0.95 eV"}}}, "warnings": ["Nothing tests how far the two crystals would react in time, or whether this interface could be grown. Other faces, endings or oxygen contents can give very different values."], "caution": "Some of these results are doubtful; see the notes after them.", "substrate": {"formula": "Ba2MgWO6", "space_group": "Fm-3m", "lattice_lengths_A": [8.076, 8.076, 8.076], "face": "(100)", "cells_in_the_ending": 1, "outer_planes_before_relaxing": "Ba₂O₂, MgWO₄ at 2.1 Å", "on_the_relaxed_bare_face": "each element's outermost atom lies at a depth of 0.0 Å for O, 0.2 Å for Ba, 2.0 Å for Mg and 2.1 Å for W", "hse06_gap_eV": 4.29, "r2scan_rvv10_gap_without_spin_orbit_coupling_eV": 3.31, "spin_orbit_coupling_included": true, "bare_ionisation_energy_eV": 5.09, "bare_electron_affinity_eV": 0.8}, "film": {"formula": "CdSnP2", "space_group": "I-42d", "lattice_lengths_A": [5.911, 5.911, 11.564], "face": "(100)", "cells_in_the_ending": 1, "outer_planes_before_relaxing": "P₂, Cd₂Sn₂ at 1.5 Å, P₄ at 3.0 Å (the cut goes through a plane of P₄, and leaves it partly filled, with P₂)", "on_the_relaxed_bare_face": "each element's outermost atom lies at a depth of 0.0 Å for P, 1.5 Å for Sn and 1.7 Å for Cd", "note": "The lattice lengths are the unstrained crystal's, and the bare levels the strained film's.", "hse06_gap_eV": 1.2, "r2scan_rvv10_gap_without_spin_orbit_coupling_eV": 0.82, "spin_orbit_coupling_included": true, "bare_ionisation_energy_eV": 5.45, "bare_electron_affinity_eV": 4.25}, "fit": "1 cell of CdSnP₂(100) on 2 of Ba₂MgWO₆(100), with [010] along [011], in 65.2 Å² and 164 atoms; the film is strained by −1.2% and −3.4% in the plane and +2.8% along its normal", "values": {"valence_offset_eV": 2.25, "conduction_offset_eV": -0.84, "work_of_separation_J_per_m2": 0.64, "shortest_distance_across_A": 1.64, "interface_dipole_eV": 2.6, "alignment": "straddling (type I), with the lower conduction edge in CdSnP₂ and the higher valence edge in CdSnP₂"}, "standard_errors": {}, "definitions": {"valence_offset_eV": "The film's valence edge less the substrate's.", "conduction_offset_eV": "The film's conduction edge less the substrate's.", "work_of_separation_J_per_m2": "The energy to part the interface into two relaxed slabs, with the film still strained.", "shortest_distance_across_A": "The shortest distance between an atom of the substrate and one of the film.", "interface_dipole_eV": "How far joining raises the film's levels against the substrate's, from where a common vacuum level puts them."}, "search": ["the learned potential PET-MAD, with D3's dispersion, relaxed 30 placings of 3 pairs of endings, and has a work of separation of 0.68 J/m² for this one", "Ba₂MgWO₆ ends, before relaxing and in one cell of its face, in Ba₂O₂, MgWO₄ at 2.1 Å", "CdSnP₂ ends, before relaxing and in one cell of its face, in P₂, Cd₂Sn₂ at 1.5 Å, P₄ at 3.0 Å (the cut goes through a plane of P₄, and leaves it partly filled, with P₂)"], "other_endings": ["in the same DFT with Ba₂MgWO₆ ending in BaO, MgWO₄ at 2.0 Å (the cut goes through a plane of Ba₂O₂, and leaves it partly filled, with BaO), which ranks 0.08 J/m² behind: valence offset +2.67 eV, conduction offset −0.42 eV, dipole +3.42 eV and work of separation 0.64 J/m², with a bare ionisation energy of 4.69 eV for Ba₂MgWO₆ and P–O nearest across (its joined cell's furthest atom, of Cd, moved 2.12 Å; less sure, for a rearranged joined cell)", "in the same DFT with Ba₂MgWO₆ ending in MgWO₄, Ba₂O₂ at 2.0 Å, which ranks 0.24 J/m² behind: valence offset +2.93 eV, conduction offset −0.16 eV, dipole +1.02 eV and work of separation 0.40 J/m², with a bare ionisation energy of 7.36 eV for Ba₂MgWO₆ and P–O nearest across (its joined cell's furthest atom, of P, moved 0.84 Å)"], "bonding": "shortest distance across 1.64 Å (P–O, the film's atom first); contacts within 1.17 times their covalent radii and 0.7 Å of both atoms' shortest: P–O 1.5 per nm² at 1.64 Å, P–Ba 3.1 per nm² at 3.27–3.33 Å, Cd–Ba 1.5 per nm² at 3.93 Å", "structure": {"cell_A": [[5.71, 0.0, 0.0], [0.0, 11.421, 0.0], [0.0, 0.0, 60.48]], "symbols": "Mg W O O O O O Ba Ba O Mg W O O O O O Ba Ba O Mg W O O O O O Ba Ba O Mg W O O O O O Ba Ba O Mg W O O O O O Ba Ba O Mg W O O O O O Ba Ba O Mg W O O O O O Ba Ba O Mg W O O O O O Ba Ba O Mg W O O O O O Ba Ba O Mg W O O O O O Ba Ba O P P Cd Cd Sn Sn P P P P Cd Cd Sn Sn P P P P Cd Cd Sn Sn P P P P Cd Cd Sn Sn P P P P Cd Cd Sn Sn P P P P Cd Cd Sn Sn P P P P Cd Cd Sn Sn P P P P Cd Cd Sn Sn P P", "substrate_atoms": 100, "positions_from_the_learned_potential_A": [[2.86, 2.86, 7.95], [0.0, 11.42, 8.12], [1.33, 4.38, 7.94], [4.38, 1.33, 7.94], [1.33, 1.33, 7.93], [4.38, 4.38, 7.94], [0.0, 11.42, 9.95], [0.0, 2.85, 9.9], [2.86, 0.0, 9.89], [2.85, 2.85, 10.04], [5.71, 11.42, 12.03], [2.85, 2.86, 11.97], [4.22, 1.49, 11.98], [1.49, 4.22, 11.98], [4.22, 4.22, 11.98], [1.49, 1.49, 11.98], [2.86, 2.86, 13.91], [2.86, -0.0, 14.0], [-0.0, 2.86, 14.0], [0.0, -0.0, 14.09], [2.86, 2.86, 16.02], [0.0, -0.0, 16.02], [1.36, 4.35, 16.02], [4.35, 1.36, 16.02], [1.36, 1.36, 16.02], [4.35, 4.35, 16.02], [0.0, -0.0, 17.95], [-0.0, 2.86, 18.03], [2.86, -0.0, 18.03], [2.86, 2.86, 18.12], [0.0, 0.0, 20.05], [2.86, 2.86, 20.05], [4.22, 1.49, 20.05], [1.49, 4.22, 20.05], [4.22, 4.22, 20.05], [1.49, 1.49, 20.05], [2.85, 2.84, 21.97], [2.86, 0.01, 22.07], [0.0, 2.86, 22.07], [0.01, 11.36, 22.2], [2.86, 2.88, 24.1], [0.0, 11.41, 24.14], [1.36, 4.36, 24.07], [4.36, 1.36, 24.08], [1.36, 1.36, 24.09], [4.34, 4.35, 23.98], [5.7, 0.08, 26.05], [5.71, 2.91, 26.08], [2.86, 0.28, 26.11], [2.86, 2.85, 26.18], [2.86, 8.57, 7.95], [0.0, 5.71, 8.12], [1.33, 10.09, 7.94], [4.38, 7.04, 7.94], [1.33, 7.04, 7.93], [4.38, 10.09, 7.94], [0.0, 5.71, 9.95], [0.0, 8.57, 9.9], [2.86, 5.71, 9.89], [2.85, 8.56, 10.04], [5.71, 5.71, 12.03], [2.85, 8.57, 11.97], [4.22, 7.2, 11.98], [1.49, 9.93, 11.98], [4.22, 9.93, 11.98], [1.49, 7.2, 11.98], [2.86, 8.57, 13.91], [2.86, 5.71, 14.0], [-0.0, 8.57, 14.0], [0.0, 5.71, 14.09], [2.86, 8.57, 16.02], [0.0, 5.71, 16.02], [1.36, 10.06, 16.02], [4.35, 7.08, 16.02], [1.36, 7.08, 16.02], [4.35, 10.06, 16.02], [0.0, 5.71, 17.95], [-0.0, 8.57, 18.03], [2.86, 5.71, 18.03], [2.86, 8.57, 18.12], [-0.0, 5.71, 20.05], [2.86, 8.57, 20.05], [4.22, 7.2, 20.05], [1.49, 9.93, 20.05], [4.22, 9.93, 20.05], [1.49, 7.2, 20.05], [2.85, 8.57, 21.99], [2.86, 5.71, 22.06], [0.0, 8.57, 22.07], [0.01, 5.77, 22.15], [2.87, 8.57, 24.06], [5.7, 5.73, 24.09], [1.39, 10.04, 24.22], [4.35, 7.12, 24.12], [1.38, 7.09, 24.22], [4.34, 10.05, 24.19], [5.56, 5.56, 25.94], [0.04, 8.56, 26.19], [2.88, 5.52, 26.17], [3.09, 8.5, 26.65], [3.14, 2.57, 52.55], [1.58, 1.04, 52.45], [4.6, 8.39, 50.63], [2.57, 4.37, 50.85], [5.14, 1.84, 51.01], [2.68, 10.49, 51.06], [3.74, 0.57, 49.37], [0.95, 9.31, 49.55], [0.65, 3.47, 49.51], [3.61, 6.31, 49.54], [2.18, 2.03, 48.0], [5.15, 10.57, 47.91], [2.17, 7.76, 48.01], [5.05, 4.9, 47.98], [0.78, 6.31, 46.52], [3.67, 3.46, 46.46], [3.62, 9.17, 46.46], [0.79, 0.6, 46.4], [5.07, 7.72, 44.94], [2.21, 4.91, 44.94], [5.07, 2.04, 44.94], [2.21, 10.58, 44.94], [3.64, 0.6, 43.48], [0.81, 9.17, 43.42], [0.76, 3.46, 43.42], [3.64, 6.31, 43.36], [2.21, 2.01, 41.9], [5.07, 10.62, 41.9], [2.21, 7.75, 41.9], [5.07, 4.87, 41.9], [0.78, 6.31, 40.44], [3.67, 3.46, 40.38], [3.62, 9.17, 40.38], [0.79, 0.6, 40.32], [5.07, 7.72, 38.86], [2.21, 4.91, 38.86], [5.07, 2.04, 38.86], [2.21, 10.58, 38.86], [3.64, 0.6, 37.41], [0.81, 9.17, 37.34], [0.76, 3.46, 37.34], [3.64, 6.31, 37.28], [2.21, 2.01, 35.82], [5.07, 10.62, 35.82], [2.21, 7.75, 35.82], [5.07, 4.87, 35.82], [0.78, 6.31, 34.37], [3.67, 3.46, 34.3], [3.62, 9.17, 34.3], [0.79, 0.6, 34.24], [5.12, 7.77, 32.83], [2.2, 4.91, 32.83], [5.11, 2.01, 32.76], [2.22, 10.63, 32.74], [3.69, 0.6, 31.18], [0.79, 9.21, 31.25], [0.73, 3.51, 31.27], [3.68, 6.32, 31.38], [2.77, 2.72, 30.0], [4.68, 10.04, 29.71], [2.06, 7.5, 29.89], [4.79, 4.73, 29.8], [0.59, 6.16, 28.45], [2.81, 9.2, 28.11]], "relaxed_positions_A": [[2.86, 2.86, 7.95], [0.0, 11.42, 8.12], [1.33, 4.38, 7.94], [4.38, 1.33, 7.94], [1.33, 1.33, 7.93], [4.38, 4.38, 7.94], [0.0, 11.42, 9.95], [0.0, 2.85, 9.9], [2.86, 0.0, 9.89], [2.85, 2.85, 10.04], [5.71, 11.42, 12.03], [2.85, 2.86, 11.97], [4.22, 1.49, 11.98], [1.49, 4.22, 11.98], [4.22, 4.22, 11.98], [1.49, 1.49, 11.98], [2.86, 2.86, 13.91], [2.86, 0.0, 14.0], [0.0, 2.86, 14.0], [0.0, 0.0, 14.09], [2.86, 2.86, 16.02], [0.0, 0.0, 16.02], [1.36, 4.35, 16.02], [4.35, 1.36, 16.02], [1.36, 1.36, 16.02], [4.35, 4.35, 16.02], [0.0, 0.0, 17.95], [0.0, 2.86, 18.03], [2.86, 0.0, 18.03], [2.86, 2.86, 18.12], [0.0, 0.0, 20.05], [2.86, 2.86, 20.05], [4.22, 1.49, 20.05], [1.49, 4.22, 20.05], [4.22, 4.22, 20.05], [1.49, 1.49, 20.05], [2.84, 2.84, 21.97], [2.86, 0.01, 22.08], [0.0, 2.85, 22.08], [0.01, 11.36, 22.2], [2.86, 2.88, 24.11], [0.0, 11.41, 24.14], [1.36, 4.37, 24.07], [4.36, 1.36, 24.07], [1.36, 1.36, 24.08], [4.34, 4.35, 23.97], [5.7, 0.07, 26.04], [5.72, 2.89, 26.1], [2.86, 0.27, 26.12], [2.85, 2.84, 26.17], [2.86, 8.57, 7.95], [0.0, 5.71, 8.12], [1.33, 10.09, 7.94], [4.38, 7.04, 7.94], [1.33, 7.04, 7.93], [4.38, 10.09, 7.94], [0.0, 5.71, 9.95], [0.0, 8.57, 9.9], [2.86, 5.71, 9.89], [2.85, 8.56, 10.04], [5.71, 5.71, 12.03], [2.85, 8.57, 11.97], [4.22, 7.2, 11.98], [1.49, 9.93, 11.98], [4.22, 9.93, 11.98], [1.49, 7.2, 11.98], [2.86, 8.57, 13.91], [2.86, 5.71, 14.0], [0.0, 8.57, 14.0], [0.0, 5.71, 14.09], [2.86, 8.57, 16.02], [0.0, 5.71, 16.02], [1.36, 10.06, 16.02], [4.35, 7.08, 16.02], [1.36, 7.08, 16.02], [4.35, 10.06, 16.02], [0.0, 5.71, 17.95], [0.0, 8.57, 18.03], [2.86, 5.71, 18.03], [2.86, 8.57, 18.12], [0.0, 5.71, 20.05], [2.86, 8.57, 20.05], [4.22, 7.2, 20.05], [1.49, 9.93, 20.05], [4.22, 9.93, 20.05], [1.49, 7.2, 20.05], [2.85, 8.57, 21.99], [2.85, 5.71, 22.07], [0.0, 8.57, 22.08], [0.01, 5.77, 22.15], [2.87, 8.57, 24.06], [5.69, 5.73, 24.09], [1.39, 10.04, 24.22], [4.34, 7.12, 24.12], [1.37, 7.09, 24.23], [4.34, 10.05, 24.18], [5.54, 5.56, 25.94], [0.03, 8.55, 26.2], [2.86, 5.52, 26.17], [3.11, 8.46, 26.67], [3.19, 2.59, 52.56], [1.62, 1.05, 52.46], [4.65, 8.41, 50.65], [2.61, 4.38, 50.86], [5.19, 1.86, 51.03], [2.72, 10.5, 51.07], [3.79, 0.59, 49.38], [1.0, 9.32, 49.57], [0.7, 3.48, 49.52], [3.66, 6.32, 49.55], [2.23, 2.05, 48.01], [5.2, 10.58, 47.92], [2.22, 7.77, 48.02], [5.1, 4.91, 47.99], [0.83, 6.33, 46.54], [3.71, 3.47, 46.47], [3.66, 9.18, 46.47], [0.83, 0.62, 46.41], [5.11, 7.74, 44.95], [2.26, 4.92, 44.95], [5.11, 2.06, 44.95], [2.26, 10.59, 44.95], [3.69, 0.61, 43.5], [0.86, 9.18, 43.43], [0.81, 3.47, 43.43], [3.69, 6.33, 43.37], [2.26, 2.03, 41.91], [5.12, 10.63, 41.91], [2.26, 7.77, 41.91], [5.12, 4.88, 41.91], [0.83, 6.33, 40.46], [3.71, 3.47, 40.39], [3.66, 9.18, 40.4], [0.83, 0.62, 40.33], [5.11, 7.74, 38.87], [2.26, 4.92, 38.87], [5.11, 2.06, 38.87], [2.26, 10.59, 38.87], [3.69, 0.61, 37.42], [0.86, 9.18, 37.35], [0.81, 3.47, 37.36], [3.69, 6.33, 37.29], [2.26, 2.03, 35.83], [5.12, 10.63, 35.83], [2.26, 7.77, 35.83], [5.12, 4.88, 35.83], [0.83, 6.33, 34.38], [3.71, 3.47, 34.31], [3.66, 9.18, 34.32], [0.83, 0.62, 34.25], [5.18, 7.8, 32.83], [2.22, 4.9, 32.84], [5.15, 2.02, 32.78], [2.27, 10.65, 32.77], [3.74, 0.59, 31.19], [0.84, 9.24, 31.25], [0.76, 3.51, 31.27], [3.72, 6.33, 31.41], [2.81, 2.71, 30.04], [4.7, 10.01, 29.7], [2.1, 7.5, 29.95], [4.82, 4.74, 29.8], [0.64, 6.2, 28.47], [2.8, 9.18, 28.1]], "largest_force_eV_per_A": 0.068}, "notes_on_the_results": {"known_limit": "Our DFT code often warns that a k-mesh, which is shifted off Γ, lacks the crystal's symmetry. For 107 bulk crystals with that warning, the HSE06 gaps were within 0.1 eV of VASP's. Its effect on the slabs is untested. ", "warnings": ["CdSnP₂'s bare levels, and so the dipole, are those of its partly filled plane, and may be far from a real surface's. So may the line-up, where the crystals hardly bond."]}, "run_times": ["structure search with the learned potential PET-MAD and D3 (164 atoms): 406 s on 16 vCPUs (Intel Xeon).", "r²SCAN+rVV10 potentials and edges of a bulk crystal in our DFT code, 2 runs (8 to 10 atoms): 12 to 14 s each on 16 vCPUs (AMD EPYC).", "HSE06 band edges of a bulk crystal in our DFT code, 2 runs (8 to 10 atoms): 9 to 14 s each on 16 vCPUs (AMD EPYC).", "r²SCAN+rVV10 relaxation of a slab in our DFT code, 7 runs (64 to 164 atoms): 165 to 2,637 s each on 16 vCPUs (AMD EPYC, Intel Xeon).", "r²SCAN+rVV10 single point of a slab in our DFT code, 7 runs (64 to 164 atoms): 55 to 529 s each on 16 vCPUs (AMD EPYC, Intel Xeon)."]}